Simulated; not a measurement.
{"material": "P6₃/mmc C(0001) on Pnna GeAsSe(001)", "family": "metals on semiconductors and insulators", "design": {"substrate": "GeAsSe", "film": "C P6_3/mmc", "fit": 1}, "method": "One abrupt interface between two stoichiometric slabs in vacuum, at 0 K, with the film strained to the substrate. Indices are on the axes of each space group's standard setting. Each crystal was relaxed beforehand in r²SCAN+rVV10 in VASP. The learned potential PET-MAD ranked its faces and endings, and with D3 chose the arrangement, and but for magnetic metals and some other magnets set the film's thinning and inner displacements and each slab's far face, which DFT holds as they are. r²SCAN+rVV10 in our DFT code (PAW, 480 eV, dipole correction) relaxed up to 6 Å on each side of the interface, and the same atoms of each slab alone, for up to three pairs of endings. The values are those of the pair with the highest work of separation less the cost of its two cuts, which is the potential's less what the bare slabs gain in DFT. Band edges are those of the unstrained bulk crystals in HSE06, plus any spin–orbit shift from r²SCAN in VASP, lined up by the atoms' potentials in each slab's middle, and followed to the interface along any field there.", "check_against_measurements": {"summary": "The barriers were compared with published measurements on 249 pairs, whatever face was measured and with a pair's two barriers related by its measured gap, and were 0.45 eV off for electrons and 0.53 for holes (root mean square), with the largest misses on wide gaps. Their differences between two substrates under one metal beat predicting none, though for electrons only narrowly without the gaps of over 5 eV, but those between two metals on one substrate didn't: they were 0.44 eV off against 0.38, though 70% of those measured at 0.2 eV or more had the right sign. The works were compared with those of 62 pairs, mostly from liquid drops on ceramics or glass and then raised by 28% (the median by which the solid metals' calculated surface energies exceed their liquids' measured surface tensions), and were 0.76 J/m² too high on average, most of all on nitrides, SiC and diamond, and their differences were worse than predicting none (1.04 against 0.54 J/m²). The dipole is unchecked. Where two metals' barriers were calculated to differ by 0.65 eV or more, the measured difference was typically a third of that, so a ranking of metals is the calculation's, and may not hold in real contacts. The 25 electron barriers that were calculated at 0.6 eV or less, with 1.5 eV or more for holes, were 0.5 eV too low on average. About a fifth of the library was added after this comparison: most of its magnets, ordered alloys and semimetals, every crystal of over 24 atoms, and those with Pr, Nd or a noble gas. Eleven electron barriers with those metals, seven of them Cr's, were then 0.77 eV off, or 0.43 without Cr on BN, which was 2.2 eV too low. Three more were stopped unfinished.", "properties": {"electron barrier": {"bar": "missed, with an error in a change of substrate of 0.63 eV, against a bar of 0.40 and 1.31 for predicting no change", "least_change_taken_as_resolved": "0.65 eV"}, "hole barrier": {"bar": "missed, with an error in a change of substrate of 0.80 eV, against a bar of 0.40 and 1.71 for predicting no change", "least_change_taken_as_resolved": "0.8 eV"}}, "failed": {"a barrier's change between two metals on one substrate": "an error of 0.44 eV, against a bar of 0.40 and 0.38 for predicting no change", "work of separation": "an error in a change of 1.04 J/m², against a bar of 0.45 and 0.54 for predicting no change"}}, "known_limit": "Against measurements of liquid metals on crystals with a gap, this method's works of separation did worse than predicting no change. They are those of ideal, clean faces, and can be many times the measured ones, above all on diamond, SiC and nitrides.", "warnings": ["Nothing tests how far the two crystals would react in time, or whether this interface could be grown. Other faces, endings or oxygen contents can give very different values."], "caution": "Some of these results are doubtful; see the notes after them.", "substrate": {"formula": "GeAsSe", "space_group": "Pnna", "lattice_lengths_A": [5.091, 10.189, 11.843], "face": "(001)", "cells_in_the_ending": 1, "outer_planes_before_relaxing": "As₂Se₂, Ge₃ at 1.6 Å, Ge at 1.8 Å", "on_the_relaxed_bare_face": "each element's outermost atom lies at a depth of 0.0 Å for Se, 0.3 Å for As and 1.5 Å for Ge", "hse06_gap_eV": 2.28, "r2scan_rvv10_gap_without_spin_orbit_coupling_eV": 1.83, "spin_orbit_coupling_included": true, "bare_ionisation_energy_eV": 6.04, "bare_electron_affinity_eV": 3.76}, "film": {"formula": "C", "space_group": "P6_3/mmc", "lattice_lengths_A": [2.456, 2.456, 6.64], "face": "(0001)", "cells_in_the_ending": 1, "outer_planes_before_relaxing": "C₂, C₂ at 3.3 Å", "note": "The lattice lengths are the unstrained crystal's, and the bare levels the strained film's.", "bare_work_function_eV": 4.31}, "fit": "20 cells of C(0001) on 2 of GeAsSe(001), with [11-20] along [100], in 103.7 Å² and 256 atoms; the film is strained by +3.6% and −4.2% in the plane and −0.1% along its normal", "values": {"electron_barrier_eV": 0.72, "hole_barrier_eV": 1.56, "work_of_separation_J_per_m2": 0.21, "shortest_distance_across_A": 3.29, "interface_dipole_eV": -0.17}, "standard_errors": {"electron_barrier_eV": 0.37, "hole_barrier_eV": 0.37, "interface_dipole_eV": 0.37}, "definitions": {"electron_barrier_eV": "The substrate's conduction edge less the Fermi level.", "hole_barrier_eV": "The Fermi level less the substrate's valence edge.", "work_of_separation_J_per_m2": "The energy to part the interface into two relaxed slabs, with the film still strained.", "shortest_distance_across_A": "The shortest distance between an atom of the substrate and one of the film.", "interface_dipole_eV": "How far joining raises the film's levels against the substrate's, from where a common vacuum level puts them.", "standard_errors": "Rough allowances for tied endings, a field in a slab, charge in r²SCAN's bands or a semimetal's gap on the k-mesh. They aren't statistical, and leave out the method's own error."}, "search": ["the learned potential PET-MAD, with D3's dispersion, relaxed 32 placings, and has a work of separation of 0.13 J/m² for this one", "GeAsSe ends, before relaxing and in one cell of its face, in As₂Se₂, Ge₃ at 1.6 Å, Ge at 1.8 Å", "C ends, before relaxing and in one cell of its face, in C₂, C₂ at 3.3 Å"], "other_endings": [], "bonding": "shortest distance across 3.29 Å (C–Se, the film's atom first); contacts within 1.17 times their covalent radii and 0.7 Å of both atoms' shortest: none", "structure": {"cell_A": [[5.091, 0.0, 0.0], [0.0, 20.378, 0.0], [0.0, 0.0, 50.4]], "symbols": "Se Se As As Ge Ge Ge Ge As As Se Se Se Se As As Ge Ge Ge Ge As As Se Se Se Se As As Ge Ge Ge Ge As As Se Se Se Se As As Ge Ge Ge Ge As As Se Se Se Se As As Ge Ge Ge Ge As As Se Se Se Se As As Ge Ge Ge Ge As As Se Se Se Se As As Ge Ge Ge Ge As As Se Se Se Se As As Ge Ge Ge Ge As As Se Se C C C C C C C C C C C C C C C C C C C C C C C C C C C C C C C C C C C C C C C C C C C C C C C C C C C C C C C C C C C C C C C C C C C C C C C C C C C C C C C C C C C C C C C C C C C C C C C C C C C C C C C C C C C C C C C C C C C C C C C C C C C C C C C C C C C C C C C C C C C C C C C C C C C C C C C C C C C C C C C C", "substrate_atoms": 96, "positions_from_the_learned_potential_A": [[4.74, 1.58, 6.97], [2.9, 8.61, 6.97], [0.4, 5.96, 7.24], [2.15, 4.23, 7.24], [3.82, 20.38, 8.45], [1.52, 7.64, 8.64], [1.03, 2.56, 8.64], [3.82, 5.1, 8.85], [0.41, 9.31, 10.05], [2.15, 0.88, 10.04], [4.72, 3.49, 10.32], [2.92, 6.7, 10.32], [0.36, 6.69, 12.95], [2.18, 3.5, 12.95], [4.69, 0.87, 13.18], [2.95, 9.32, 13.18], [1.27, 5.09, 14.43], [3.6, 2.55, 14.61], [4.04, 7.64, 14.61], [1.27, 0.0, 14.78], [4.69, 4.22, 16.03], [2.95, 5.97, 16.03], [0.36, 8.6, 16.27], [2.18, 1.59, 16.27], [4.73, 1.59, 18.87], [2.91, 8.6, 18.87], [0.4, 5.97, 19.1], [2.15, 4.22, 19.1], [3.82, 0.0, 20.35], [1.5, 7.64, 20.53], [1.05, 2.55, 20.53], [3.82, 5.09, 20.7], [0.4, 9.32, 21.96], [2.15, 0.87, 21.96], [4.73, 3.5, 22.19], [2.91, 6.69, 22.19], [0.34, 6.61, 25.03], [2.16, 3.48, 25.01], [4.72, 0.92, 25.14], [2.87, 9.17, 25.2], [1.25, 5.03, 26.53], [3.6, 2.5, 26.64], [4.0, 7.57, 26.69], [1.32, 20.32, 26.65], [4.66, 4.14, 28.14], [2.92, 5.89, 28.14], [0.27, 8.63, 28.33], [2.24, 1.4, 28.26], [4.74, 11.77, 6.97], [2.9, 18.8, 6.97], [0.4, 16.15, 7.24], [2.15, 14.42, 7.24], [3.82, 10.19, 8.45], [1.52, 17.83, 8.64], [1.03, 12.75, 8.64], [3.82, 15.28, 8.85], [0.41, 19.5, 10.05], [2.15, 11.07, 10.04], [4.72, 13.68, 10.32], [2.92, 16.89, 10.32], [0.36, 16.88, 12.95], [2.18, 13.69, 12.95], [4.69, 11.06, 13.18], [2.95, 19.51, 13.18], [1.27, 15.28, 14.43], [3.6, 12.74, 14.61], [4.04, 17.83, 14.61], [1.27, 10.19, 14.78], [4.69, 14.41, 16.03], [2.95, 16.16, 16.03], [0.36, 18.79, 16.27], [2.18, 11.78, 16.27], [4.73, 11.78, 18.87], [2.91, 18.79, 18.87], [0.4, 16.16, 19.1], [2.15, 14.41, 19.1], [3.82, 10.19, 20.35], [1.5, 17.83, 20.53], [1.05, 12.74, 20.53], [3.82, 15.28, 20.7], [0.4, 19.51, 21.96], [2.15, 11.06, 21.96], [4.73, 13.69, 22.19], [2.91, 16.88, 22.19], [0.37, 16.83, 24.64], [2.12, 13.55, 24.7], [4.62, 10.9, 25.1], [2.99, 19.54, 25.0], [1.24, 15.21, 26.11], [3.53, 12.66, 26.41], [4.06, 17.78, 26.32], [1.2, 10.13, 26.75], [4.67, 14.37, 27.73], [2.92, 16.1, 27.71], [0.38, 18.65, 28.02], [2.14, 11.78, 28.13], [0.24, 19.35, 43.43], [0.25, 0.35, 43.43], [0.26, 19.15, 39.87], [4.08, 19.82, 39.87], [0.25, 19.53, 35.25], [0.26, 0.48, 35.71], [0.24, 18.96, 31.41], [4.06, 19.63, 31.57], [1.52, 1.01, 43.43], [1.52, 2.39, 43.43], [1.53, 0.81, 39.87], [0.26, 1.48, 39.87], [1.53, 1.13, 35.93], [1.53, 2.49, 36.3], [1.51, 0.59, 31.97], [0.24, 1.24, 32.19], [2.79, 19.35, 43.43], [2.79, 0.35, 43.43], [2.81, 19.15, 39.87], [1.53, 19.82, 39.87], [2.8, 19.54, 35.25], [2.8, 0.48, 35.71], [2.79, 18.97, 31.4], [1.51, 19.62, 31.57], [4.06, 1.01, 43.43], [4.06, 2.39, 43.43], [4.08, 0.81, 39.87], [2.81, 1.48, 39.87], [4.07, 1.14, 35.93], [4.07, 2.49, 36.3], [4.06, 0.59, 31.97], [2.78, 1.24, 32.19], [0.24, 3.05, 43.43], [0.25, 4.43, 43.43], [0.26, 2.85, 39.87], [4.08, 3.52, 39.87], [0.25, 3.16, 36.44], [0.25, 4.55, 36.61], [0.24, 2.58, 32.62], [4.06, 3.24, 32.8], [1.52, 5.09, 43.43], [1.52, 6.47, 43.43], [1.53, 4.89, 39.87], [0.26, 5.55, 39.87], [1.52, 5.24, 36.65], [1.52, 6.65, 36.62], [1.51, 4.62, 33.06], [0.24, 5.3, 33.12], [2.79, 3.05, 43.43], [2.79, 4.43, 43.43], [2.81, 2.85, 39.87], [1.53, 3.52, 39.87], [2.8, 3.16, 36.44], [2.8, 4.56, 36.61], [2.78, 2.58, 32.62], [1.51, 3.24, 32.8], [4.06, 5.09, 43.43], [4.06, 6.47, 43.43], [4.08, 4.89, 39.87], [2.81, 5.55, 39.87], [4.07, 5.24, 36.65], [4.07, 6.65, 36.63], [4.06, 4.62, 33.06], [2.78, 5.3, 33.12], [0.24, 7.13, 43.43], [0.25, 8.5, 43.43], [0.26, 6.93, 39.87], [4.08, 7.59, 39.87], [0.25, 7.33, 36.56], [0.25, 8.72, 36.33], [0.24, 6.71, 33.08], [4.06, 7.39, 32.98], [1.52, 9.17, 43.43], [1.52, 10.54, 43.43], [1.53, 8.97, 39.87], [0.26, 9.63, 39.87], [1.53, 9.39, 36.15], [1.53, 10.73, 35.75], [1.51, 8.75, 32.66], [0.24, 9.41, 32.45], [2.79, 7.13, 43.43], [2.79, 8.5, 43.43], [2.81, 6.93, 39.87], [1.53, 7.59, 39.87], [2.8, 7.33, 36.56], [2.8, 8.72, 36.32], [2.79, 6.71, 33.08], [1.51, 7.39, 32.98], [4.06, 9.17, 43.43], [4.06, 10.54, 43.43], [4.08, 8.97, 39.87], [2.81, 9.63, 39.87], [4.07, 9.39, 36.16], [4.08, 10.73, 35.75], [4.06, 8.75, 32.66], [2.79, 9.41, 32.45], [0.24, 11.2, 43.43], [0.25, 12.58, 43.43], [0.26, 11.0, 39.87], [4.08, 11.67, 39.87], [0.26, 11.38, 35.52], [0.26, 12.71, 35.08], [0.25, 10.74, 32.0], [4.07, 11.39, 31.78], [1.52, 13.24, 43.43], [1.52, 14.62, 43.43], [1.53, 13.04, 39.87], [0.26, 13.7, 39.87], [1.53, 13.37, 34.89], [1.53, 14.75, 34.6], [1.51, 12.74, 31.41], [0.24, 13.42, 31.27], [2.79, 11.2, 43.43], [2.79, 12.58, 43.43], [2.81, 11.0, 39.87], [1.53, 11.67, 39.87], [2.8, 11.38, 35.52], [2.8, 12.71, 35.08], [2.79, 10.74, 32.0], [1.52, 11.39, 31.79], [4.06, 13.24, 43.43], [4.06, 14.62, 43.43], [4.08, 13.04, 39.87], [2.81, 13.7, 39.87], [4.07, 13.37, 34.89], [4.07, 14.75, 34.62], [4.06, 12.74, 31.4], [2.79, 13.41, 31.26], [0.24, 15.28, 43.43], [0.25, 16.65, 43.43], [0.26, 15.08, 39.87], [4.08, 15.74, 39.87], [0.25, 15.44, 34.54], [0.25, 16.84, 34.6], [0.24, 14.81, 31.08], [4.06, 15.49, 31.03], [1.52, 17.32, 43.43], [1.52, 18.69, 43.43], [1.53, 17.12, 39.87], [0.26, 17.78, 39.87], [1.53, 17.52, 34.7], [1.53, 18.88, 35.04], [1.51, 16.9, 31.07], [0.24, 17.58, 31.15], [2.79, 15.28, 43.43], [2.79, 16.65, 43.43], [2.81, 15.08, 39.87], [1.53, 15.74, 39.87], [2.8, 15.44, 34.55], [2.8, 16.84, 34.59], [2.79, 14.8, 31.06], [1.51, 15.49, 31.03], [4.06, 17.32, 43.43], [4.06, 18.69, 43.43], [4.08, 17.12, 39.87], [2.81, 17.78, 39.87], [4.07, 17.52, 34.7], [4.07, 18.88, 35.04], [4.06, 16.89, 31.07], [2.79, 17.58, 31.14]], "relaxed_positions_A": [[4.74, 1.58, 6.97], [2.9, 8.61, 6.97], [0.4, 5.96, 7.24], [2.15, 4.23, 7.24], [3.82, 20.38, 8.45], [1.52, 7.64, 8.64], [1.03, 2.56, 8.64], [3.82, 5.1, 8.85], [0.41, 9.31, 10.05], [2.15, 0.88, 10.04], [4.72, 3.49, 10.32], [2.92, 6.7, 10.32], [0.36, 6.69, 12.95], [2.18, 3.5, 12.95], [4.69, 0.87, 13.18], [2.95, 9.32, 13.18], [1.27, 5.09, 14.43], [3.6, 2.55, 14.61], [4.04, 7.64, 14.61], [1.27, 0.0, 14.78], [4.69, 4.22, 16.03], [2.95, 5.97, 16.03], [0.36, 8.6, 16.27], [2.18, 1.59, 16.27], [4.73, 1.59, 18.87], [2.91, 8.6, 18.87], [0.4, 5.97, 19.1], [2.15, 4.22, 19.1], [3.82, 0.0, 20.35], [1.5, 7.64, 20.53], [1.05, 2.55, 20.53], [3.82, 5.09, 20.7], [0.4, 9.32, 21.96], [2.15, 0.87, 21.96], [4.73, 3.5, 22.19], [2.91, 6.69, 22.19], [0.32, 6.65, 25.06], [2.18, 3.5, 25.03], [4.7, 0.93, 25.17], [2.88, 9.21, 25.26], [1.25, 5.06, 26.53], [3.59, 2.52, 26.68], [4.01, 7.6, 26.73], [1.29, 20.35, 26.73], [4.68, 4.18, 28.13], [2.92, 5.91, 28.15], [0.3, 8.62, 28.38], [2.2, 1.48, 28.31], [4.74, 11.77, 6.97], [2.9, 18.8, 6.97], [0.4, 16.15, 7.24], [2.15, 14.42, 7.24], [3.82, 10.19, 8.45], [1.52, 17.83, 8.64], [1.03, 12.75, 8.64], [3.82, 15.28, 8.85], [0.41, 19.5, 10.05], [2.15, 11.07, 10.04], [4.72, 13.68, 10.32], [2.92, 16.89, 10.32], [0.36, 16.88, 12.95], [2.18, 13.69, 12.95], [4.69, 11.06, 13.18], [2.95, 19.51, 13.18], [1.27, 15.28, 14.43], [3.6, 12.74, 14.61], [4.04, 17.83, 14.61], [1.27, 10.19, 14.78], [4.69, 14.41, 16.03], [2.95, 16.16, 16.03], [0.36, 18.79, 16.27], [2.18, 11.78, 16.27], [4.73, 11.78, 18.87], [2.91, 18.79, 18.87], [0.4, 16.16, 19.1], [2.15, 14.41, 19.1], [3.82, 10.19, 20.35], [1.5, 17.83, 20.53], [1.05, 12.74, 20.53], [3.82, 15.28, 20.7], [0.4, 19.51, 21.96], [2.15, 11.06, 21.96], [4.73, 13.69, 22.19], [2.91, 16.88, 22.19], [0.35, 16.87, 24.72], [2.13, 13.57, 24.77], [4.64, 10.93, 25.18], [2.96, 19.56, 25.08], [1.24, 15.24, 26.18], [3.54, 12.69, 26.48], [4.04, 17.8, 26.4], [1.22, 10.15, 26.83], [4.66, 14.41, 27.8], [2.9, 16.12, 27.77], [0.35, 18.69, 28.1], [2.15, 11.82, 28.21], [0.24, 19.39, 43.11], [0.24, 0.39, 43.11], [0.25, 19.19, 39.54], [4.07, 19.85, 39.54], [0.25, 19.53, 35.18], [0.25, 0.47, 35.64], [0.26, 18.96, 31.47], [4.07, 19.62, 31.64], [1.51, 1.05, 43.11], [1.51, 2.43, 43.11], [1.52, 0.85, 39.54], [0.25, 1.51, 39.54], [1.52, 1.13, 35.84], [1.52, 2.49, 36.17], [1.53, 0.59, 32.07], [0.25, 1.23, 32.29], [2.78, 19.39, 43.11], [2.78, 0.39, 43.11], [2.8, 19.19, 39.54], [1.52, 19.85, 39.54], [2.8, 19.52, 35.18], [2.8, 0.47, 35.64], [2.8, 18.96, 31.45], [1.53, 19.63, 31.64], [4.05, 1.05, 43.11], [4.05, 2.43, 43.11], [4.07, 0.85, 39.54], [2.8, 1.51, 39.54], [4.07, 1.13, 35.84], [4.07, 2.49, 36.17], [4.07, 0.58, 32.07], [2.8, 1.23, 32.29], [0.24, 3.09, 43.11], [0.24, 4.46, 43.11], [0.25, 2.89, 39.54], [4.07, 3.55, 39.54], [0.25, 3.17, 36.28], [0.25, 4.57, 36.42], [0.26, 2.58, 32.71], [4.07, 3.24, 32.89], [1.51, 5.13, 43.11], [1.51, 6.5, 43.11], [1.52, 4.93, 39.54], [0.25, 5.59, 39.54], [1.52, 5.25, 36.44], [1.52, 6.65, 36.42], [1.53, 4.62, 33.13], [0.25, 5.31, 33.17], [2.78, 3.09, 43.11], [2.78, 4.46, 43.11], [2.8, 2.89, 39.54], [1.52, 3.55, 39.54], [2.8, 3.17, 36.29], [2.79, 4.57, 36.42], [2.8, 2.57, 32.71], [1.53, 3.24, 32.89], [4.05, 5.13, 43.11], [4.05, 6.5, 43.11], [4.07, 4.93, 39.54], [2.8, 5.59, 39.54], [4.07, 5.25, 36.44], [4.07, 6.65, 36.42], [4.07, 4.62, 33.12], [2.8, 5.31, 33.18], [0.24, 7.16, 43.11], [0.24, 8.54, 43.11], [0.25, 6.97, 39.54], [4.07, 7.63, 39.54], [0.25, 7.34, 36.37], [0.25, 8.73, 36.19], [0.26, 6.71, 33.12], [4.07, 7.39, 33.02], [1.51, 9.2, 43.11], [1.51, 10.58, 43.11], [1.52, 9.0, 39.54], [0.25, 9.67, 39.54], [1.52, 9.4, 36.06], [1.52, 10.76, 35.68], [1.53, 8.76, 32.71], [0.25, 9.41, 32.51], [2.78, 7.16, 43.11], [2.78, 8.54, 43.11], [2.8, 6.97, 39.54], [1.52, 7.63, 39.54], [2.79, 7.34, 36.38], [2.8, 8.73, 36.2], [2.8, 6.71, 33.12], [1.53, 7.39, 33.02], [4.05, 9.2, 43.11], [4.05, 10.58, 43.11], [4.07, 9.0, 39.54], [2.8, 9.67, 39.54], [4.07, 9.41, 36.06], [4.07, 10.76, 35.68], [4.07, 8.75, 32.71], [2.8, 9.41, 32.5], [0.24, 11.24, 43.11], [0.24, 12.62, 43.11], [0.25, 11.04, 39.54], [4.07, 11.7, 39.54], [0.25, 11.41, 35.46], [0.25, 12.73, 35.01], [0.25, 10.74, 32.06], [4.07, 11.39, 31.84], [1.51, 13.28, 43.11], [1.51, 14.65, 43.11], [1.52, 13.08, 39.54], [0.25, 13.74, 39.54], [1.52, 13.39, 34.8], [1.52, 14.76, 34.5], [1.53, 12.75, 31.46], [0.25, 13.42, 31.31], [2.78, 11.24, 43.11], [2.78, 12.62, 43.11], [2.8, 11.04, 39.54], [1.52, 11.7, 39.54], [2.8, 11.41, 35.47], [2.8, 12.73, 35.01], [2.8, 10.74, 32.06], [1.53, 11.4, 31.84], [4.05, 13.28, 43.11], [4.05, 14.65, 43.11], [4.07, 13.08, 39.54], [2.8, 13.74, 39.54], [4.07, 13.39, 34.8], [4.07, 14.76, 34.5], [4.07, 12.74, 31.46], [2.8, 13.42, 31.31], [0.24, 15.32, 43.11], [0.24, 16.69, 43.11], [0.25, 15.12, 39.54], [4.07, 15.78, 39.54], [0.25, 15.44, 34.43], [0.25, 16.84, 34.48], [0.25, 14.81, 31.11], [4.07, 15.5, 31.07], [1.51, 17.35, 43.11], [1.51, 18.73, 43.11], [1.52, 17.15, 39.54], [0.25, 17.82, 39.54], [1.52, 17.52, 34.6], [1.52, 18.88, 34.96], [1.53, 16.9, 31.11], [0.25, 17.58, 31.2], [2.78, 15.32, 43.11], [2.78, 16.69, 43.11], [2.8, 15.12, 39.54], [1.52, 15.78, 39.54], [2.8, 15.44, 34.43], [2.79, 16.84, 34.48], [2.8, 14.81, 31.11], [1.53, 15.49, 31.06], [4.05, 17.35, 43.11], [4.05, 18.73, 43.11], [4.07, 17.15, 39.54], [2.8, 17.82, 39.54], [4.07, 17.52, 34.59], [4.07, 18.87, 34.96], [4.07, 16.9, 31.11], [2.8, 17.58, 31.18]], "largest_force_eV_per_A": 0.128}, "notes_on_the_results": {"warnings": ["C has few states at its Fermi level, which its faces, strain or doping can therefore move, and it's calculated without spin–orbit coupling. On this k-mesh its slab shows a gap of 0.73 eV, within which that level is unsure, and the standard errors allow half of it.", "The joined cell has rearranged, moving an atom of C in C by 1.8 Å, and another search could end elsewhere.", "Alone, the slab of C has rearranged, moving an atom of C by 1.9 Å, much as in the joined cell. Its bare levels are that slab's, and the work is measured against it."]}, "run_times": ["structure search with the learned potential PET-MAD and D3 (256 atoms): 859 s on 16 vCPUs (Intel Xeon).", "r²SCAN+rVV10 potentials and edges of a bulk crystal in our DFT code (24 atoms): 32 s on 16 vCPUs (Intel Xeon).", "HSE06 band edges of a bulk crystal in our DFT code (24 atoms): 33 s on 60 vCPUs (Intel Xeon).", "r²SCAN+rVV10 relaxation of a slab in our DFT code, 3 runs (96 to 256 atoms): 104 to 2,155 s each on 16 vCPUs (AMD EPYC).", "r²SCAN+rVV10 single point of a slab in our DFT code (256 atoms): 474 s on 60 vCPUs (AMD EPYC).", "r²SCAN+rVV10 single point of a slab in our DFT code, 2 runs (96 to 160 atoms): 103 to 163 s each on 16 vCPUs (AMD EPYC)."]}